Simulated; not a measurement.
{"formula": "Ba10N5AtBr4", "space_group": "R-3m", "property": "Bader charges", "method": {"name": "r²SCAN+rVV10, with Bader's analysis of the density", "program": "our DFT code", "known_error": "In our tests on over 100 crystals, our DFT code's and VASP's mean charges of an element differed by 0.01 e in the median, and by about 0.3 e at most, in perchlorates, where our DFT code's match a calculation with all the electrons."}, "notes": ["A Bader charge is not an oxidation state: in a salt it's usually smaller, and in an alloy it also counts how the atoms share the space.", "Our own script averages the atoms' charges, and gives any maximum of the density on a bond between two like atoms of a non-metal or metalloid to those atoms.", "The values leave out spin–orbit coupling.", "The remaining notes are on the crystal's structure and ground state.", "Nearly all the compounds of At from which the hull is built are copies of like elements' compounds, so a missing competing phase is likelier than usual.", "Spin–orbit coupling, left out unless a result names it, is strong in At. In our r²SCAN tests it raised four astatides' formation energies by 0.2 eV per At atom, lowered KAtF₄'s by as much, and narrowed the astatides' gaps by up to 0.9 eV.", "The gap in r²SCAN+rVV10 is typically 20 to 30% too narrow, by our tests."], "structure": {"cell": {"a": 4.131, "c": 119.712}, "sites": [["Ba", "6c", 0, 0, 0.0533], ["Ba", "6c", 0, 0, 0.1432], ["Ba", "6c", 0, 0, 0.2557], ["Ba", "6c", 0, 0, 0.3455], ["Ba", "6c", 0, 0, 0.4522], ["N", "3a", 0, 0, 0], ["N", "6c", 0, 0, 0.2024], ["N", "6c", 0, 0, 0.3988], ["At", "3b", 0, 0, 0.5], ["Br", "6c", 0, 0, 0.0983], ["Br", "6c", 0, 0, 0.3006]], "relaxed_in": "r²SCAN+rVV10", "starting_structure": "a guess, made by putting other elements into another crystal's structure, with its cell estimated from like compounds, by learned potentials and a fit to DFT's volumes"}, "values": {"mean_charges_e": {"Ba": 1.34, "N": -1.86, "At": -0.76, "Br": -0.82}, "mean_basin_volumes_Å3": {"Ba": 27.8, "N": 21.9, "At": 48.0, "Br": 38.4}}, "ground_state": {"method": "r²SCAN+rVV10", "program": "our DFT code", "energy_above_hull_meV_per_atom": 7, "magnetic_order": "none"}, "run_times": {"this_property": ["Our DFT code, r²SCAN+rVV10 single point with Bader charges (20 atoms, 100 k-points): 33 s on 16 vCPUs (Intel Xeon)."]}}